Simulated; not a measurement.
{"series": "Local modes of P_Te–P_Te(+1) across hosts", "what_changes": "the host", "about": "These values are gathered from the members' own records, and the series may have further members that aren't given here. A pair of members is compared in the methods that have both. The methods disagree on it if two put it in opposite orders, each by more than any stated margin, and it's otherwise too close to tell if one is within that margin. Signs are counted likewise. A percentage is null where the mean size is within the margin. Agreement between methods doesn't show that they're right.", "quantities": [{"quantity": "the harmonic wavenumber of the highest local vibrational mode of the defect's light atoms and their neighbours, in cm⁻¹", "methods_and_checks": ["Plane-wave PAW DFT in VASP, by finite displacements, in cells of 64 to 224 sites. Each method relaxes the defect itself, on one fixed lattice. A mode counts as local only outside the host's phonon bands, so a defect with none may still vibrate faster than one whose mode lies in a gap between them. Another method's value is for the mode that is highest in r²SCAN, though it may not be that method's own highest. It's r²SCAN's value times their ratio, which may be from a smaller cell or fewer k-points. A small v is a vacancy. For modes of heavier atoms, r²SCAN passed a check against 45 measured lines in semiconductors, with none in an oxide. It found no mode for one. Its harmonic values of the rest were 2.0% off on average and 9% at worst, and its changes between defects in one host were 8% off, with the right sign in 269 of the 270 that were over 3%. HSE06 was about 2% off, and PBEsol and RPBE 3 to 4% too low."], "members": [{"member": "zinc-blende CdTe", "note": "In r²SCAN it lies 195% above the host's phonon bands. The light atom with the largest share is P (50%), which is nearest to P at 2.17 Å and Cd at 2.60 Å.", "r²SCAN": 467.0, "HSE06": 487.0, "PBEsol": 456.0, "RPBE": 454.0}, {"member": "zinc-blende ZnTe", "note": "In r²SCAN it lies 123% above the host's phonon bands. The light atom with the largest share is P (49%), which is nearest to P at 2.18 Å and Zn at 2.40 Å.", "r²SCAN": 454.0, "HSE06": 480.0, "PBEsol": 445.0, "RPBE": 441.0}], "agreement": {"margin": 10.0, "all methods": {"on_each_member's_sign": {"agree": 2, "disagree": 0}, "on_each_pair's_order": {"agree": 0, "disagree": 0, "too_close_to_tell": 1}}, "HSE06 against r²SCAN": {"on_each_member's_sign": {"agree": 2, "disagree": 0}, "on_each_pair's_order": {"agree": 0, "disagree": 0, "too_close_to_tell": 1}, "mean_difference": 23.0, "mean_absolute_difference_as_percent_of_the_mean_size": 5.0, "mean_absolute_difference_in_changes_between_members_as_percent_of_their_mean_size": 46.2}, "PBEsol against r²SCAN": {"on_each_member's_sign": {"agree": 2, "disagree": 0}, "on_each_pair's_order": {"agree": 1, "disagree": 0}, "mean_difference": -10.0, "mean_absolute_difference_as_percent_of_the_mean_size": 2.2, "mean_absolute_difference_in_changes_between_members_as_percent_of_their_mean_size": 15.4}, "RPBE against r²SCAN": {"on_each_member's_sign": {"agree": 2, "disagree": 0}, "on_each_pair's_order": {"agree": 1, "disagree": 0}, "mean_difference": -13.0, "mean_absolute_difference_as_percent_of_the_mean_size": 2.8, "mean_absolute_difference_in_changes_between_members_as_percent_of_their_mean_size": 0.0}}}]}